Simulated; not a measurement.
{"material": "P2₁/c Ag₂SiS₃(10-1) on P-3m1 HfSe₂(0001)", "family": "junctions of semiconductors and insulators", "design": {"substrate": "HfSe2", "film": "Ag2SiS3", "fit": 1}, "method": "One abrupt interface between two stoichiometric slabs in vacuum, at 0 K, with the film strained to the substrate. Indices are on the axes of each space group's standard setting. Each crystal was relaxed beforehand in r²SCAN+rVV10 in VASP. The learned potential PET-MAD ranked its faces and endings, and with D3 chose the arrangement, and but for magnetic metals and some other magnets set the film's thinning and inner displacements and each slab's far face, which DFT holds as they are. r²SCAN+rVV10 in our DFT code (PAW, 480 eV, dipole correction) relaxed up to 6 Å on each side of the interface, and the same atoms of each slab alone, for up to three pairs of endings. The values are those of the pair with the highest work of separation less the cost of its two cuts, which is the potential's less what the bare slabs gain in DFT. Band edges are those of the unstrained bulk crystals in HSE06, plus any spin–orbit shift from r²SCAN in VASP, lined up by the atoms' potentials in each slab's middle, and followed to the interface along any field there.", "check_against_measurements": {"summary": "The valence offsets were compared with published measurements on 103 pairs, whatever face was measured, and the conduction offsets on 40, many of them derived from measured gaps. They were 0.91 and 0.93 eV off (root mean square). Half of the valence offsets were within 0.38 eV, but 19 missed by over 1 eV, and the worst by 3.9 eV. Sorted afterwards, those with a face that is said to be made neutral by a partly filled plane, or with a warning of a field, did no better than predicting no change, and those with a gap of over 6 eV were about 1.2 eV off. The work and the dipole are unchecked. About a fifth of the library was added after this comparison: most of its magnets, ordered alloys and semimetals, every crystal of over 24 atoms, and those with Pr, Nd or a noble gas.", "properties": {"valence offset": {"bar": "missed, with a mean error in a change of 0.92 eV, against a bar of 0.35 and 1.76 for predicting no change", "least_change_taken_as_resolved": "0.95 eV"}, "conduction offset": {"bar": "missed, with a mean error in a change of 0.70 eV, against a bar of 0.35 and 1.42 for predicting no change", "least_change_taken_as_resolved": "0.95 eV"}}}, "warnings": ["Nothing tests how far the two crystals would react in time, or whether this interface could be grown. Other faces, endings or oxygen contents can give very different values."], "caution": "Some of these results are doubtful; see the notes after them.", "substrate": {"formula": "HfSe2", "space_group": "P-3m1", "lattice_lengths_A": [3.755, 3.755, 6.19], "face": "(0001)", "cells_in_the_ending": 1, "outer_planes_before_relaxing": "Se, Hf at 1.6 Å", "on_the_relaxed_bare_face": "each element's outermost atom lies at a depth of 0.0 Å for Se and 1.6 Å for Hf", "hse06_gap_eV": 1.0, "r2scan_rvv10_gap_without_spin_orbit_coupling_eV": 0.78, "spin_orbit_coupling_included": true, "bare_ionisation_energy_eV": 5.87, "bare_electron_affinity_eV": 4.87}, "film": {"formula": "Ag2SiS3", "space_group": "P2_1/c", "lattice_lengths_A": [6.587, 6.612, 13.043], "face": "(10-1)", "cells_in_the_ending": 1, "outer_planes_before_relaxing": "Ag, S₂ at 0.7 Å, SiS at 1.4 Å, Ag₂ at 2.5 Å (the cut goes through a plane of S₃, and leaves it partly filled, with S₂)", "on_the_relaxed_bare_face": "each element's outermost atom lies at a depth of 0.0 Å for S, 0.1 Å for Ag and 0.8 Å for Si", "note": "The lattice lengths are the unstrained crystal's, and the bare levels the strained film's.", "hse06_gap_eV": 2.51, "r2scan_rvv10_gap_without_spin_orbit_coupling_eV": 1.82, "spin_orbit_coupling_included": true, "bare_ionisation_energy_eV": 6.46, "bare_electron_affinity_eV": 3.95}, "fit": "1 cell of Ag₂SiS₃(10-1) on 6 of HfSe₂(0001), with [010] along [1-100], in 73.3 Å² and 144 atoms; the film is strained by −1.6% and −2.4% in the plane and +2.5% along its normal", "values": {"valence_offset_eV": -0.25, "conduction_offset_eV": 1.26, "work_of_separation_J_per_m2": 0.23, "shortest_distance_across_A": 2.74, "interface_dipole_eV": 0.34, "alignment": "straddling (type I), with the lower conduction edge in HfSe₂ and the higher valence edge in HfSe₂"}, "standard_errors": {}, "definitions": {"valence_offset_eV": "The film's valence edge less the substrate's.", "conduction_offset_eV": "The film's conduction edge less the substrate's.", "work_of_separation_J_per_m2": "The energy to part the interface into two relaxed slabs, with the film still strained.", "shortest_distance_across_A": "The shortest distance between an atom of the substrate and one of the film.", "interface_dipole_eV": "How far joining raises the film's levels against the substrate's, from where a common vacuum level puts them."}, "search": ["the learned potential PET-MAD, with D3's dispersion, relaxed 32 placings, and has a work of separation of 0.23 J/m² for this one", "HfSe₂ ends, before relaxing and in one cell of its face, in Se, Hf at 1.6 Å", "Ag₂SiS₃ ends, before relaxing and in one cell of its face, in Ag, S₂ at 0.7 Å, SiS at 1.4 Å, Ag₂ at 2.5 Å (the cut goes through a plane of S₃, and leaves it partly filled, with S₂)"], "other_endings": [], "bonding": "shortest distance across 2.74 Å (Ag–Se, the film's atom first); contacts within 1.17 times their covalent radii and 0.7 Å of both atoms' shortest: Ag–Se 1.4 per nm² at 2.74 Å", "structure": {"cell_A": [[0.0, 6.503, 0.0], [-11.264, 0.0, 0.0], [0.0, 0.0, 60.48]], "symbols": "Se Hf Se Se Hf Se Se Hf Se Se Hf Se Se Hf Se Se Hf Se Se Hf Se Se Hf Se Se Hf Se Se Hf Se Se Hf Se Se Hf Se Se Hf Se Se Hf Se Se Hf Se Se Hf Se Se Hf Se Se Hf Se Se Hf Se Se Hf Se Se Hf Se Se Hf Se Se Hf Se Se Hf Se Ag S S S Si Ag Ag Ag Si S S S S S S Si Ag Ag Ag Ag Si S S S S S S Si Ag Ag Ag Ag Si S S S S S S Si Ag Ag Ag Ag Si S S S S S S Si Ag Ag Ag Ag Si S S S S S S Si Ag Ag Ag Si S S S Ag", "substrate_atoms": 72, "positions_from_the_learned_potential_A": [[-5.63, 1.08, 7.57], [-7.51, 6.5, 9.12], [-7.51, 2.17, 10.67], [-5.63, 1.08, 13.78], [-7.51, -0.0, 15.33], [-7.51, 2.17, 16.89], [-5.63, 1.08, 19.97], [-7.51, -0.0, 21.52], [-7.51, 2.17, 23.08], [-5.63, 1.1, 26.2], [-7.51, 6.47, 27.71], [-7.52, 2.16, 29.29], [-7.51, 4.33, 7.57], [-9.39, 3.25, 9.12], [-9.39, 5.42, 10.67], [-7.51, 4.34, 13.78], [-9.39, 3.25, 15.33], [-9.39, 5.42, 16.89], [-7.51, 4.34, 19.97], [-9.39, 3.25, 21.52], [-9.39, 5.42, 23.08], [-7.5, 4.32, 26.18], [-9.41, 3.26, 27.7], [-9.39, 5.43, 29.25], [-1.88, 1.08, 7.57], [-3.76, 6.5, 9.12], [-3.76, 2.17, 10.67], [-1.88, 1.08, 13.78], [-3.75, -0.0, 15.33], [-3.75, 2.17, 16.89], [-1.88, 1.08, 19.97], [-3.75, -0.0, 21.52], [-3.75, 2.17, 23.08], [-1.89, 1.1, 26.18], [-3.75, 0.0, 27.75], [-3.75, 2.18, 29.3], [-3.76, 4.33, 7.57], [-5.64, 3.25, 9.12], [-5.63, 5.42, 10.67], [-3.75, 4.34, 13.78], [-5.63, 3.25, 15.33], [-5.63, 5.42, 16.89], [-3.75, 4.34, 19.97], [-5.63, 3.25, 21.52], [-5.63, 5.42, 23.08], [-3.75, 4.34, 26.18], [-5.6, 3.27, 27.75], [-5.63, 5.43, 29.28], [-9.39, 1.08, 7.57], [-0.0, 6.5, 9.12], [-0.0, 2.17, 10.67], [-9.39, 1.08, 13.78], [0.0, 0.0, 15.33], [-0.0, 2.17, 16.89], [-9.39, 1.08, 19.97], [0.0, 0.0, 21.52], [-0.0, 2.17, 23.08], [-9.38, 1.09, 26.17], [-0.01, 0.01, 27.71], [-11.26, 2.17, 29.27], [-0.0, 4.33, 7.57], [-1.88, 3.25, 9.12], [-1.88, 5.42, 10.67], [-0.0, 4.34, 13.78], [-1.88, 3.25, 15.33], [-1.88, 5.42, 16.89], [-0.0, 4.34, 19.97], [-1.88, 3.25, 21.52], [-1.88, 5.42, 23.08], [-0.01, 4.34, 26.16], [-1.87, 3.26, 27.74], [-1.86, 5.43, 29.29], [-5.52, 5.91, 52.78], [-6.45, 1.63, 52.83], [-2.98, 0.94, 52.91], [-4.04, 4.14, 52.15], [-4.53, 2.01, 52.08], [-2.01, 0.05, 50.85], [-6.97, 0.53, 50.53], [-0.19, 4.14, 49.71], [-4.32, 4.14, 50.01], [-4.58, 2.02, 49.84], [-0.51, 1.67, 49.58], [-8.44, 2.25, 49.43], [-6.0, 5.15, 49.24], [-2.59, 4.84, 49.02], [-9.65, 5.49, 48.72], [-9.97, 1.14, 48.64], [-3.25, 0.65, 48.23], [-7.19, 3.47, 47.62], [-1.46, 2.98, 47.46], [-5.47, 5.82, 46.81], [-9.91, 5.54, 46.54], [-10.18, 1.19, 46.46], [-6.03, 1.68, 46.18], [-2.57, 1.3, 45.96], [-0.32, 4.54, 45.82], [-8.12, 4.96, 45.62], [-3.96, 4.44, 45.34], [-4.26, 2.29, 45.25], [-8.69, 2.59, 44.98], [-1.36, 6.33, 44.26], [-7.02, 0.27, 44.15], [-10.96, 4.0, 43.43], [-4.12, 4.31, 43.17], [-4.42, 2.16, 43.08], [-0.25, 1.64, 42.8], [-8.06, 2.06, 42.6], [-5.81, 5.3, 42.45], [-2.35, 4.92, 42.24], [-9.46, 5.41, 41.96], [-9.73, 1.05, 41.87], [-2.9, 0.79, 41.61], [-6.86, 3.52, 40.88], [-1.25, 3.08, 40.79], [-5.2, 5.82, 40.06], [-9.64, 5.54, 39.79], [-9.91, 1.19, 39.71], [-5.76, 1.68, 39.43], [-2.3, 1.3, 39.21], [-0.05, 4.54, 39.07], [-7.85, 4.96, 38.87], [-3.69, 4.44, 38.59], [-3.99, 2.29, 38.5], [-8.42, 2.59, 38.23], [-1.18, 6.21, 37.58], [-6.71, 0.23, 37.4], [-10.61, 3.92, 36.8], [-3.94, 4.4, 36.4], [-4.25, 2.23, 36.32], [-0.03, 1.6, 36.05], [-7.89, 1.94, 35.82], [-5.5, 5.45, 35.61], [-2.14, 4.94, 35.45], [-9.27, 5.32, 35.24], [-9.56, 0.92, 35.03], [-2.41, 0.92, 35.34], [-6.94, 3.7, 34.41], [-0.62, 3.3, 34.24], [-9.34, 5.28, 33.01], [-9.8, 0.92, 32.89], [-10.88, 4.18, 32.21], [-7.41, 4.9, 32.28], [-8.37, 2.65, 31.83]], "relaxed_positions_A": [[-5.63, 1.08, 7.57], [-7.51, 6.5, 9.12], [-7.51, 2.17, 10.67], [-5.63, 1.08, 13.78], [-7.51, 0.0, 15.33], [-7.51, 2.17, 16.89], [-5.63, 1.08, 19.97], [-7.51, 0.0, 21.52], [-7.51, 2.17, 23.08], [-5.63, 1.1, 26.18], [-7.51, 6.49, 27.71], [-7.52, 2.15, 29.3], [-7.51, 4.33, 7.57], [-9.39, 3.25, 9.12], [-9.39, 5.42, 10.67], [-7.51, 4.34, 13.78], [-9.39, 3.25, 15.33], [-9.39, 5.42, 16.89], [-7.51, 4.34, 19.97], [-9.39, 3.25, 21.52], [-9.39, 5.42, 23.08], [-7.5, 4.32, 26.17], [-9.4, 3.26, 27.71], [-9.39, 5.42, 29.26], [-1.88, 1.08, 7.57], [-3.76, 6.5, 9.12], [-3.76, 2.17, 10.67], [-1.88, 1.08, 13.78], [-3.75, 0.0, 15.33], [-3.75, 2.17, 16.89], [-1.88, 1.08, 19.97], [-3.75, 0.0, 21.52], [-3.75, 2.17, 23.08], [-1.89, 1.09, 26.17], [-3.75, 0.0, 27.74], [-3.75, 2.17, 29.31], [-3.76, 4.33, 7.57], [-5.64, 3.25, 9.12], [-5.63, 5.42, 10.67], [-3.75, 4.34, 13.78], [-5.63, 3.25, 15.33], [-5.63, 5.42, 16.89], [-3.75, 4.34, 19.97], [-5.63, 3.25, 21.52], [-5.63, 5.42, 23.08], [-3.75, 4.34, 26.18], [-5.61, 3.26, 27.75], [-5.63, 5.43, 29.29], [-9.39, 1.08, 7.57], [-0.0, 6.5, 9.12], [-0.0, 2.17, 10.67], [-9.39, 1.08, 13.78], [0.0, 0.0, 15.33], [0.0, 2.17, 16.89], [-9.39, 1.08, 19.97], [0.0, 0.0, 21.52], [0.0, 2.17, 23.08], [-9.38, 1.09, 26.16], [0.0, 0.0, 27.72], [-11.25, 2.16, 29.28], [-0.0, 4.33, 7.57], [-1.88, 3.25, 9.12], [-1.88, 5.42, 10.67], [0.0, 4.34, 13.78], [-1.88, 3.25, 15.33], [-1.88, 5.42, 16.89], [0.0, 4.34, 19.97], [-1.88, 3.25, 21.52], [-1.88, 5.42, 23.08], [-0.01, 4.33, 26.16], [-1.87, 3.26, 27.75], [-1.86, 5.43, 29.3], [-5.53, 5.9, 52.77], [-6.46, 1.62, 52.82], [-2.98, 0.93, 52.91], [-4.05, 4.13, 52.15], [-4.53, 2.0, 52.08], [-2.02, 0.04, 50.85], [-6.98, 0.52, 50.52], [-0.2, 4.14, 49.7], [-4.33, 4.13, 50.01], [-4.59, 2.01, 49.84], [-0.52, 1.66, 49.58], [-8.44, 2.24, 49.43], [-6.01, 5.14, 49.24], [-2.59, 4.83, 49.02], [-9.66, 5.48, 48.72], [-9.98, 1.13, 48.64], [-3.25, 0.64, 48.23], [-7.2, 3.46, 47.61], [-1.47, 2.97, 47.45], [-5.48, 5.81, 46.81], [-9.92, 5.54, 46.54], [-10.19, 1.18, 46.45], [-6.04, 1.67, 46.17], [-2.58, 1.29, 45.96], [-0.33, 4.53, 45.82], [-8.13, 4.95, 45.61], [-3.96, 4.43, 45.34], [-4.27, 2.28, 45.24], [-8.7, 2.58, 44.98], [-1.37, 6.32, 44.26], [-7.03, 0.26, 44.15], [-10.96, 3.99, 43.43], [-4.13, 4.3, 43.17], [-4.43, 2.15, 43.07], [-0.26, 1.63, 42.8], [-8.07, 2.05, 42.59], [-5.82, 5.29, 42.45], [-2.36, 4.91, 42.23], [-9.47, 5.4, 41.96], [-9.74, 1.04, 41.87], [-2.91, 0.78, 41.61], [-6.87, 3.51, 40.88], [-1.25, 3.07, 40.79], [-5.2, 5.81, 40.06], [-9.64, 5.54, 39.79], [-9.91, 1.18, 39.7], [-5.77, 1.67, 39.42], [-2.31, 1.29, 39.21], [-0.06, 4.53, 39.07], [-7.86, 4.95, 38.86], [-3.69, 4.43, 38.59], [-4.0, 2.28, 38.49], [-8.43, 2.58, 38.23], [-1.16, 6.22, 37.59], [-6.72, 0.21, 37.4], [-10.67, 3.94, 36.76], [-3.93, 4.4, 36.4], [-4.25, 2.23, 36.31], [-0.03, 1.6, 36.04], [-7.87, 1.94, 35.82], [-5.49, 5.46, 35.6], [-2.12, 4.95, 35.46], [-9.28, 5.31, 35.23], [-9.54, 0.93, 35.04], [-2.41, 0.93, 35.33], [-6.91, 3.72, 34.43], [-0.63, 3.26, 34.22], [-9.37, 5.29, 33.01], [-9.8, 0.94, 32.89], [-10.93, 4.21, 32.2], [-7.44, 4.91, 32.27], [-8.32, 2.63, 31.87]], "largest_force_eV_per_A": 0.037}, "notes_on_the_results": {"warnings": ["Ag₂SiS₃'s bare levels, and so the dipole, are those of its partly filled plane, and may be far from a real surface's. So may the line-up, where the crystals hardly bond."]}, "run_times": ["structure search with the learned potential PET-MAD and D3 (144 atoms): 380 s on 16 vCPUs (AMD EPYC).", "r²SCAN+rVV10 potentials and edges of a bulk crystal in our DFT code, 2 runs (3 to 24 atoms): 3 to 13 s each on 16 vCPUs (AMD EPYC).", "HSE06 band edges of a bulk crystal in our DFT code (3 atoms): 6 s on 16 vCPUs (AMD EPYC).", "HSE06 band edges of a bulk crystal in our DFT code (24 atoms): 30 s on 60 vCPUs (AMD EPYC).", "r²SCAN+rVV10 relaxation of a slab in our DFT code, 3 runs (72 to 144 atoms): 89 to 519 s each on 16 vCPUs (AMD EPYC).", "r²SCAN+rVV10 single point of a slab in our DFT code, 3 runs (72 to 144 atoms): 48 to 331 s each on 16 vCPUs (AMD EPYC, Intel Xeon)."]}